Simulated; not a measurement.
{"formula": "Zr4MnPd3", "space_group": "P4/mmm", "property": "plasma frequency and Fermi velocity", "method": {"name": "r²SCAN", "program": "The DFT code and BoltzTraP2 26.3.1", "known_error": "In our tests on 28 metals, its plasma frequencies missed the measured ones by 13% in the median and were mostly too high, most of all in the magnets Fe and FeSn, at 1.7 and 2.6 times the measured."}, "notes": ["BoltzTraP2 interpolated the bands from 506 irreducible k-points. The sums over the Fermi surface are at 300 K, without spin–orbit coupling. The plasma frequency is Drude's, unscreened. All electrons are taken to have one mean free path λ, which isn't calculated. Correlations that make electrons heavier are left out.", "These are the figures of the magnetic order that is given, and can change much with that order.", "The remaining notes are on the crystal's structure and ground state.", "r²SCAN can give a metal moments that are too large, or that the real one lacks, and can choose the wrong order."], "structure": {"cell": {"a": 3.232, "c": 14.21}, "sites": [["Zr", "2g", 0, 0, 0.1244], ["Zr", "2g", 0, 0, 0.375], ["Mn", "1c", 0.5, 0.5, 0], ["Pd", "1d", 0.5, 0.5, 0.5], ["Pd", "2h", 0.5, 0.5, 0.2486]], "relaxed_in": "r²SCAN", "starting_structure": "a guess, made by putting other elements into a known structure and scaling its cell"}, "values": {"plasma_frequency_eV": 3.95, "rms_fermi_velocity_1e5_m_per_s": 3.71, "resistivity_times_mean_free_path_1e-16_ohm_m2": 12.8, "lowest_plasma_frequency_eV": 2.04, "highest_plasma_frequency_eV": 4.62, "resistivity_times_mean_free_path_along_best_axis_1e-16_ohm_m2": 9.64, "resistivity_times_mean_free_path_along_worst_axis_1e-16_ohm_m2": 38.5}, "ground_state": {"method": "r²SCAN", "program": "dft", "energy_above_hull_meV_per_atom": 85, "magnetic_order": "antiferromagnetic"}, "notes_on_the_results": {"notes": ["The plasma frequency is 4.62 eV in the ab plane and 2.04 along c, with a root mean square of 3.95. On their own k-mesh, these sums have 0.80 states per eV and atom at the Fermi level.", "The resistivity times λ is 9.64 × 10⁻¹⁶ Ω m² in the ab plane and 38.5 along c, with a harmonic mean of 12.8."]}, "run_times": {"this_property": ["r²SCAN single point with band energies, 8 runs (16 atoms, 338 k-points, spin-polarised): from 40 s (bands at 102 k-points) to 2.1 min (bands at 320 k-points) on 16 vCPUs (AMD EPYC), summing to 12 min.", "BoltzTraP2, band interpolation and Boltzmann transport, 4 runs (16 atoms, 32 bands): from 4 s (42 irreducible k-points) to 10 s (506 irreducible k-points) on 4 vCPUs (AMD EPYC), summing to 26 s.", "Together these used 3.3 vCPU-hours."]}}